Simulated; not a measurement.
{"formula": "GaCr2Ti2S8", "space_group": "Imm2", "property": "orbital make-up of the electronic states", "method": {"name": "r²SCAN, with Löwdin's projections of the states", "program": "our DFT code", "known_error": "In our tests on 61 crystals, our DFT code and VASP agreed within 0.05 eV on a centre and 1 point on a share nine times in ten, but another choice of orbitals often changes a share by 10 to 60% of itself, and typically moves a centre by 0.1 eV, or by 0.3 for an early metal's d and 0.7 for a metal's p."}, "notes": ["Our DFT code projects the states on free atoms' orbitals, made orthogonal by Löwdin's method, and our own script averages over energy, so counts and shares are approximate.", "A shell's centre is the mean energy of the middle 80% of its filled states, over all its element's atoms, and its marks are the means around their 10% and 90% points. Its count includes its share of the bonds, so a formally empty shell has one too.", "Energies are from the Fermi level, and states are counted down to −17 eV. A shell may have gaps between its marks, so its centre is a mean and needn't be a level. Weight in a distant band can pull a mark far out, and the centre too.", "Densities of states are of both spins, and are converged to about 5%, except beside narrow peaks and in dips. Those at the Fermi level are averaged over about 0.1 eV, so beside a steep edge they take in its tail.", "The rest of the states lies in shells that aren't named, such as most elements' outer s, or in no orbital, as between the atoms. Most metals' empty p shells aren't projected on, so their neighbours' counts and shares take in part of that weight.", "The remaining notes are on the crystal's structure and ground state.", "Without a U, r²SCAN can turn an insulating sulfide or selenide with moments into a metal, as r²SCAN did GaV₄S₈ in our tests, though most such metals had no gap in HSE06 either.", "r²SCAN can give a metal moments that are too large, or that the real one lacks, and can choose the wrong order."], "caution": "Some of these results are doubtful; see the notes after them.", "values": {"filled_shells": {"Ga 4s": {"electrons_per_atom": 1.0, "centre_eV": -8.88, "lower_mark_eV": -14.5, "upper_mark_eV": -4.9}, "Ga 4p": {"electrons_per_atom": 1.6, "centre_eV": null, "lower_mark_eV": null, "upper_mark_eV": -2.9}, "Cr 3d": {"electrons_per_atom": 4.7, "centre_eV": -3.0, "lower_mark_eV": -6.0, "upper_mark_eV": -1.5}, "Ti 3d": {"electrons_per_atom": 2.7, "centre_eV": -3.12, "lower_mark_eV": null, "upper_mark_eV": -0.4}, "S 3p": {"electrons_per_atom": 4.6, "centre_eV": -3.63, "lower_mark_eV": -5.7, "upper_mark_eV": -1.9}}, "states_at_the_fermi_level_per_eV_per_atom": 0.061, "mean_states_per_eV_per_atom_in_ranges_from_the_fermi_level": {"−1.5 to 0 eV": 0.19, "−0.3 to 0 eV": 0.21, "0 to 0.3 eV": 0.022, "0 to 1.5 eV": 0.48}, "shares_at_the_fermi_level_percent": {"Ti 3d": 77, "S 3p": 15, "Cr 3d": 3, "Ga 4s": 2, "the rest": 4}, "states_at_the_fermi_level_per_eV_per_atom_of_its_element": {"Ga 4s": 0.013, "Ga 4p": 0.004, "Cr 3d": 0.011, "Ti 3d": 0.31, "S 3p": 0.015}}, "structure": {"cell": {"a": 7.027, "b": 7.087, "c": 9.857}, "sites": [["Ga", "2a", 0, 0, 0], ["Cr", "4d", 0, 0.2419, 0.3739], ["Ti", "4c", 0.2168, 0, 0.5983], ["S", "4c", 0.2352, 0, 0.364], ["S", "4c", 0.2668, 0, 0.8617], ["S", "4d", 0, 0.2509, 0.6158], ["S", "4d", 0, 0.2703, 0.1265]], "relaxed_in": "r²SCAN", "starting_structure": "a guess, made by putting other elements into another crystal's structure, and relaxing or resizing it with learned potentials"}, "ground_state": {"method": "r²SCAN", "program": "our DFT code", "energy_above_hull_meV_per_atom": 0, "magnetic_order": "ferromagnetic"}, "notes_on_the_results": {"notes": ["Part of Ga 4p lies far down, among the s bands, which pull its lower mark down to −13.9 eV, and can pull its centre too, which comes out at −7.66 eV, so neither is given as a value.", "Part of Ti 3d lies far down, among the s bands, which pull its lower mark down to −7.9 eV, so that isn't given as a value.", "Averaged over about 0.1 eV, the curve that gives the ranges' means has 0.123 at its own Fermi level, so the figures at the Fermi level depend much on how the states are smeared and sampled.", "Within 1.5 eV of the Fermi level the density of states, per eV and atom and averaged over about 0.1 eV, is highest (1.00) at the upper end of that range. Unaveraged, it is under 0.002, as in a gap or a very light band, from about −0.95 to −0.50 eV."]}, "run_times": {"this_property": ["Our DFT code, r²SCAN single point with density of states (13 atoms, 7×7×7 k-mesh, 13×13×13 k-mesh for the density of states, spin-polarised): 2.5 min on 16 vCPUs (AMD EPYC)."]}}